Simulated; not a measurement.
{"series": "The 180° wall on (21-30), an IDB* with a kink every 2½ cells, whose step moves those kinks, in AlN, on its own relaxed lattice, with a defect at (0.333, 0.667, 0) and (−0.333, 0.333, 0) of the non-polar parent's cell, in a supercell of 324 sites", "what_changes": "the defect", "about": "These values are gathered from the members' own records, and the series may have further members that aren't given here. A pair of members is compared in the methods that have both. The methods disagree on it if two put it in opposite orders, each by more than any stated margin, and it's otherwise too close to tell if one is within that margin. Signs are counted likewise. A percentage is null where the mean size is within the margin. Agreement between methods doesn't show that they're right.", "quantities": [{"quantity": "the defect's binding energy to the wall, in eV", "methods_and_checks": ["Plane-wave PAW DFT at 0 K in the DFT code. The structures are r²SCAN+rVV10's, and the other methods are single points on those, scaled to their own lattices. No measured binding energy was found. In cells of 1.5 to 2.25 times the area, those of 54 cases in wurtzites changed on average by 7% of their mean size (one more took another form), three in PbTiO₃ by 27% and nine in HfO₂ by 23%."], "members": [{"member": "Sc in place of Al paired with O in place of N, with a charge of +1", "r²SCAN+rVV10": 0.209, "r²SCAN": 0.199, "PBEsol": 0.218, "LDA": 0.227, "HSE06": 0.211}, {"member": "Sc in place of Al paired with a vacancy of N, with a charge of +1", "r²SCAN+rVV10": 0.36, "r²SCAN": 0.345, "PBEsol": 0.351, "LDA": 0.365, "HSE06": 0.375}], "agreement": {"margin": 0.02, "all methods": {"on_each_member's_sign": {"agree": 2, "disagree": 0}, "on_each_pair's_order": {"agree": 1, "disagree": 0}}, "r²SCAN against r²SCAN+rVV10": {"on_each_member's_sign": {"agree": 2, "disagree": 0}, "on_each_pair's_order": {"agree": 1, "disagree": 0}, "mean_difference": -0.0125, "mean_absolute_difference_as_percent_of_the_mean_size": 4.4, "mean_absolute_difference_in_changes_between_members_as_percent_of_their_mean_size": 3.3}, "PBEsol against r²SCAN+rVV10": {"on_each_member's_sign": {"agree": 2, "disagree": 0}, "on_each_pair's_order": {"agree": 1, "disagree": 0}, "mean_difference": 0.0, "mean_absolute_difference_as_percent_of_the_mean_size": 3.2, "mean_absolute_difference_in_changes_between_members_as_percent_of_their_mean_size": 11.9}, "LDA against r²SCAN+rVV10": {"on_each_member's_sign": {"agree": 2, "disagree": 0}, "on_each_pair's_order": {"agree": 1, "disagree": 0}, "mean_difference": 0.0115, "mean_absolute_difference_as_percent_of_the_mean_size": 4.0, "mean_absolute_difference_in_changes_between_members_as_percent_of_their_mean_size": 8.6}, "HSE06 against r²SCAN+rVV10": {"on_each_member's_sign": {"agree": 2, "disagree": 0}, "on_each_pair's_order": {"agree": 1, "disagree": 0}, "mean_difference": 0.0085, "mean_absolute_difference_as_percent_of_the_mean_size": 3.0, "mean_absolute_difference_in_changes_between_members_as_percent_of_their_mean_size": 8.6}}}, {"quantity": "the highest climb to pass the defect, in the harder direction, less the clean wall's barrier, in eV", "methods_and_checks": ["Plane-wave PAW DFT at 0 K in the DFT code. The structures are r²SCAN+rVV10's, and the other methods are single points on those, scaled to their own lattices. These barriers are for a periodic cell, and none has been checked against a measurement. In AlN eight defects' effects on one changed by 100% of their mean size, on average, in a cell of twice the area."], "members": [{"member": "Sc in place of Al paired with O in place of N, with a charge of +1", "r²SCAN+rVV10": 0.274, "r²SCAN": 0.265, "PBEsol": 0.265, "LDA": 0.276, "HSE06": 0.27}, {"member": "Sc in place of Al paired with a vacancy of N, with a charge of +1", "r²SCAN+rVV10": 0.416, "r²SCAN": 0.402, "PBEsol": 0.389, "LDA": 0.405, "HSE06": 0.425}], "agreement": {"margin": 0.02, "all methods": {"on_each_member's_sign": {"agree": 2, "disagree": 0}, "on_each_pair's_order": {"agree": 1, "disagree": 0}}, "r²SCAN against r²SCAN+rVV10": {"on_each_member's_sign": {"agree": 2, "disagree": 0}, "on_each_pair's_order": {"agree": 1, "disagree": 0}, "mean_difference": -0.0115, "mean_absolute_difference_as_percent_of_the_mean_size": 3.3, "mean_absolute_difference_in_changes_between_members_as_percent_of_their_mean_size": 3.5}, "PBEsol against r²SCAN+rVV10": {"on_each_member's_sign": {"agree": 2, "disagree": 0}, "on_each_pair's_order": {"agree": 1, "disagree": 0}, "mean_difference": -0.018, "mean_absolute_difference_as_percent_of_the_mean_size": 5.2, "mean_absolute_difference_in_changes_between_members_as_percent_of_their_mean_size": 12.7}, "LDA against r²SCAN+rVV10": {"on_each_member's_sign": {"agree": 2, "disagree": 0}, "on_each_pair's_order": {"agree": 1, "disagree": 0}, "mean_difference": -0.0045, "mean_absolute_difference_as_percent_of_the_mean_size": 1.9, "mean_absolute_difference_in_changes_between_members_as_percent_of_their_mean_size": 9.2}, "HSE06 against r²SCAN+rVV10": {"on_each_member's_sign": {"agree": 2, "disagree": 0}, "on_each_pair's_order": {"agree": 1, "disagree": 0}, "mean_difference": 0.0025, "mean_absolute_difference_as_percent_of_the_mean_size": 1.9, "mean_absolute_difference_in_changes_between_members_as_percent_of_their_mean_size": 9.2}}}]}